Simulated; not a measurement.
{"series": "Reactions with AlH3 in the gas: exchange of ligands, by its Al–H, at a precursor's CH2CHCH2", "what_changes": "the precursor, which may be a fragment of one or the product of its earlier exchanges, and may never have been made", "about": "These values are gathered from the members' own records, and the series may have further members that aren't given here. A pair of members is compared in the methods that have both. The methods disagree on it if two put it in opposite orders, each by more than any stated margin, and it's otherwise too close to tell if one is within that margin. Signs are counted likewise. A percentage is null where the mean size is within the margin. Agreement between methods doesn't show that they're right.", "quantities": [{"quantity": "the reaction's enthalpy at 298 K, in kJ/mol", "methods_and_checks": ["Single points in def2-TZVPD in PySCF, on ωB97X-D3(BJ) structures (or in a few cases ωB97X-V's) that the learned potential OrbMol-v2 proposed, with harmonic thermal terms. Each is one reaction of free molecules in the gas, which was listed by rule, and the pair may react faster in another way. Against measurements on small molecules, ωB97M-V missed three of our five marks. Its reaction enthalpies are off by 7 kJ/mol on average (8%) in 27 cases with no transition metal, which passed, and by 20 (24%) in 14 with one, which missed. Its 16 rates of abstraction are off threefold on average, which passed. Its 12 other rates are off twentyfold, and their changes between like cases by 106%, which missed. The worst are its only two of transition metals: Ti(NMe2)4 with NH3 is ten million times too slow, for no known reason, and Fe(CO)4 with H2, which changes spin, 20,000 times too fast. Its 20 activation energies are off by 7 kJ/mol (42%), which missed. In that order CCSD(T), which lacks that Ti case, is off by 6%, 16%, elevenfold, eightfold and 21%. Four more cases have no calculated rate. Nearly all the rates are of silanes and germanes, and none is of Mo, W, Ru, Rh or Ir, nor of an exchange between centres, a silylation, an addition to an oxo or a transfer of O."], "members": [{"member": "Co(CH2CHCH2)(CO)3 + AlH3 → CoH(CO)3 + AlH2(CH2CHCH2)", "note": "Its own record has doubts.", "ωB97M-V": 41.6, "PW6B95-D3(BJ)": 32.9, "PBE0-D3(BJ)": 37.8, "r²SCAN-D4": 62.0}, {"member": "Ir(CH2CHCH2)(CO)3 + AlH3 → IrH(CO)3 + AlH2(CH2CHCH2)", "ωB97M-V": -10.4, "PW6B95-D3(BJ)": -21.7, "PBE0-D3(BJ)": -12.6, "r²SCAN-D4": -16.6}, {"member": "Mo(CH2CHCH2)4 + AlH3 → MoH(CH2CHCH2)3 + AlH2(CH2CHCH2)", "note": "Its own record has doubts.", "ωB97M-V": 18.4, "PW6B95-D3(BJ)": 25.0, "PBE0-D3(BJ)": 8.2, "r²SCAN-D4": 1.6}, {"member": "Mo(CH2CHCH2)Cp(CO)2 + AlH3 → MoHCp(CO)2 + AlH2(CH2CHCH2) (Cp is cyclopentadienyl, C5H5)", "note": "Its own record has doubts.", "ωB97M-V": 120.6, "PW6B95-D3(BJ)": 119.1, "PBE0-D3(BJ)": 122.7, "r²SCAN-D4": 117.5}, {"member": "Ni(CH2CHCH2)2 + AlH3 → NiH(CH2CHCH2) + AlH2(CH2CHCH2)", "note": "Its own record has doubts.", "ωB97M-V": 109.4, "PW6B95-D3(BJ)": 111.2, "PBE0-D3(BJ)": 112.2, "r²SCAN-D4": 125.5}, {"member": "Ni(CH2CHCH2)Cp + AlH3 → NiHCp + AlH2(CH2CHCH2) (Cp is cyclopentadienyl, C5H5) (NiHCp as a triplet)", "note": "Its own record has doubts.", "ωB97M-V": 69.2, "PW6B95-D3(BJ)": 67.4, "PBE0-D3(BJ)": 64.1, "r²SCAN-D4": 103.9}, {"member": "Pt(CH2CHCH2)2 + AlH3 → PtH(CH2CHCH2) + AlH2(CH2CHCH2)", "note": "Its own record has doubts.", "ωB97M-V": 82.4, "PW6B95-D3(BJ)": 76.2, "PBE0-D3(BJ)": 80.2, "r²SCAN-D4": 74.7}, {"member": "Rh(CH2CHCH2)(CO)2 + AlH3 → RhH(CO)2 + AlH2(CH2CHCH2)", "note": "Its own record has doubts.", "ωB97M-V": 87.5, "PW6B95-D3(BJ)": 84.2, "PBE0-D3(BJ)": 86.4, "r²SCAN-D4": 92.7}, {"member": "Rh(CH2CHCH2)3 + AlH3 → RhH(CH2CHCH2)2 + AlH2(CH2CHCH2)", "note": "Its own record has doubts.", "ωB97M-V": 0.4, "PW6B95-D3(BJ)": -4.8, "PBE0-D3(BJ)": -7.4, "r²SCAN-D4": -7.9}, {"member": "Ru(CH2CHCH2)2(cod) + AlH3 → RuH(CH2CHCH2)(cod) + AlH2(CH2CHCH2) (cod is 1,5-cyclooctadiene, C8H12)", "note": "Its own record has doubts.", "ωB97M-V": 48.8, "PW6B95-D3(BJ)": 44.5, "PBE0-D3(BJ)": 34.5, "r²SCAN-D4": 29.9}], "agreement": {"margin": 4.0, "all methods": {"on_each_member's_sign": {"agree": 8, "disagree": 0, "too_close_to_tell": 2}, "on_each_pair's_order": {"agree": 41, "disagree": 4}}, "PW6B95-D3(BJ) against ωB97M-V": {"on_each_member's_sign": {"agree": 9, "disagree": 0, "too_close_to_tell": 1}, "on_each_pair's_order": {"agree": 45, "disagree": 0}, "mean_difference": -3.39, "mean_absolute_difference_as_percent_of_the_mean_size": 8.6, "mean_absolute_difference_in_changes_between_members_as_percent_of_their_mean_size": 11.1}, "PBE0-D3(BJ) against ωB97M-V": {"on_each_member's_sign": {"agree": 9, "disagree": 0, "too_close_to_tell": 1}, "on_each_pair's_order": {"agree": 44, "disagree": 0, "too_close_to_tell": 1}, "mean_difference": -4.18, "mean_absolute_difference_as_percent_of_the_mean_size": 8.8, "mean_absolute_difference_in_changes_between_members_as_percent_of_their_mean_size": 11.7}, "r²SCAN-D4 against ωB97M-V": {"on_each_member's_sign": {"agree": 8, "disagree": 0, "too_close_to_tell": 2}, "on_each_pair's_order": {"agree": 41, "disagree": 4}, "mean_difference": 1.54, "mean_absolute_difference_as_percent_of_the_mean_size": 23.3, "mean_absolute_difference_in_changes_between_members_as_percent_of_their_mean_size": 37.3}}}, {"quantity": "the enthalpy of the fastest path's highest saddle over the free reactants at 298 K, in kJ/mol", "methods_and_checks": ["Single points in def2-TZVPD in PySCF, on ωB97X-D3(BJ) structures (or in a few cases ωB97X-V's) that the learned potential OrbMol-v2 proposed, with harmonic thermal terms. Each is one reaction of free molecules in the gas, which was listed by rule, and the pair may react faster in another way. Against measurements on small molecules, ωB97M-V missed three of our five marks. Its reaction enthalpies are off by 7 kJ/mol on average (8%) in 27 cases with no transition metal, which passed, and by 20 (24%) in 14 with one, which missed. Its 16 rates of abstraction are off threefold on average, which passed. Its 12 other rates are off twentyfold, and their changes between like cases by 106%, which missed. The worst are its only two of transition metals: Ti(NMe2)4 with NH3 is ten million times too slow, for no known reason, and Fe(CO)4 with H2, which changes spin, 20,000 times too fast. Its 20 activation energies are off by 7 kJ/mol (42%), which missed. In that order CCSD(T), which lacks that Ti case, is off by 6%, 16%, elevenfold, eightfold and 21%. Four more cases have no calculated rate. Nearly all the rates are of silanes and germanes, and none is of Mo, W, Ru, Rh or Ir, nor of an exchange between centres, a silylation, an addition to an oxo or a transfer of O."], "members": [{"member": "Ir(CH2CHCH2)(CO)3 + AlH3 → IrH(CO)3 + AlH2(CH2CHCH2)", "ωB97M-V": 7.5, "PW6B95-D3(BJ)": -5.1, "PBE0-D3(BJ)": 1.2, "r²SCAN-D4": -1.9}, {"member": "Mo(CH2CHCH2)4 + AlH3 → MoH(CH2CHCH2)3 + AlH2(CH2CHCH2)", "note": "Its own record has doubts.", "ωB97M-V": 23.6, "PW6B95-D3(BJ)": 17.6, "PBE0-D3(BJ)": 10.2, "r²SCAN-D4": 5.3}, {"member": "Mo(CH2CHCH2)Cp(CO)2 + AlH3 → MoHCp(CO)2 + AlH2(CH2CHCH2) (Cp is cyclopentadienyl, C5H5)", "note": "Its own record has doubts.", "ωB97M-V": 60.9, "PW6B95-D3(BJ)": 46.9, "PBE0-D3(BJ)": 51.1, "r²SCAN-D4": 46.9}, {"member": "Ni(CH2CHCH2)2 + AlH3 → NiH(CH2CHCH2) + AlH2(CH2CHCH2)", "note": "Its own record has doubts.", "ωB97M-V": -97.4, "PW6B95-D3(BJ)": -98.9, "PBE0-D3(BJ)": -103.5, "r²SCAN-D4": -105.8}, {"member": "Ni(CH2CHCH2)Cp + AlH3 → NiHCp + AlH2(CH2CHCH2) (Cp is cyclopentadienyl, C5H5) (NiHCp as a triplet)", "note": "Its own record has doubts.", "ωB97M-V": -53.8, "PW6B95-D3(BJ)": -57.5, "PBE0-D3(BJ)": -64.3, "r²SCAN-D4": -31.0}, {"member": "Pt(CH2CHCH2)2 + AlH3 → PtH(CH2CHCH2) + AlH2(CH2CHCH2)", "note": "Its own record has doubts.", "ωB97M-V": -51.9, "PW6B95-D3(BJ)": -53.4, "PBE0-D3(BJ)": -63.2, "r²SCAN-D4": -65.4}, {"member": "Rh(CH2CHCH2)(CO)2 + AlH3 → RhH(CO)2 + AlH2(CH2CHCH2)", "note": "Its own record has doubts.", "ωB97M-V": -68.2, "PW6B95-D3(BJ)": -61.5, "PBE0-D3(BJ)": -72.4, "r²SCAN-D4": -75.3}, {"member": "Rh(CH2CHCH2)3 + AlH3 → RhH(CH2CHCH2)2 + AlH2(CH2CHCH2)", "note": "Its own record has doubts.", "ωB97M-V": -10.4, "PW6B95-D3(BJ)": -21.3, "PBE0-D3(BJ)": -19.9, "r²SCAN-D4": -23.7}, {"member": "Ru(CH2CHCH2)2(cod) + AlH3 → RuH(CH2CHCH2)(cod) + AlH2(CH2CHCH2) (cod is 1,5-cyclooctadiene, C8H12)", "note": "Its own record has doubts.", "ωB97M-V": 44.8, "PW6B95-D3(BJ)": 31.4, "PBE0-D3(BJ)": 31.3, "r²SCAN-D4": 26.8}], "agreement": {"margin": 4.0, "all methods": {"on_each_member's_sign": {"agree": 8, "disagree": 1}, "on_each_pair's_order": {"agree": 34, "disagree": 1, "too_close_to_tell": 1}}, "PW6B95-D3(BJ) against ωB97M-V": {"on_each_member's_sign": {"agree": 8, "disagree": 1}, "on_each_pair's_order": {"agree": 34, "disagree": 0, "too_close_to_tell": 2}, "mean_difference": -6.32, "mean_absolute_difference_as_percent_of_the_mean_size": 16.8, "mean_absolute_difference_in_changes_between_members_as_percent_of_their_mean_size": 12.5}, "PBE0-D3(BJ) against ωB97M-V": {"on_each_member's_sign": {"agree": 8, "disagree": 0, "too_close_to_tell": 1}, "on_each_pair's_order": {"agree": 35, "disagree": 0, "too_close_to_tell": 1}, "mean_difference": -9.4, "mean_absolute_difference_as_percent_of_the_mean_size": 20.2, "mean_absolute_difference_in_changes_between_members_as_percent_of_their_mean_size": 5.9}, "r²SCAN-D4 against ωB97M-V": {"on_each_member's_sign": {"agree": 8, "disagree": 0, "too_close_to_tell": 1}, "on_each_pair's_order": {"agree": 35, "disagree": 0, "too_close_to_tell": 1}, "mean_difference": -8.8, "mean_absolute_difference_as_percent_of_the_mean_size": 29.8, "mean_absolute_difference_in_changes_between_members_as_percent_of_their_mean_size": 17.9}}}]}